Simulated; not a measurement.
{"formula": "NaGaMo2O8", "space_group": "C2/c", "property": "effective masses", "method": {"name": "r²SCAN without spin–orbit coupling or phonons, as the bare bands' conductivity masses, averaged over each edge's carriers at 300 K", "program": "The DFT code and BoltzTraP2 26.3.1", "known_error": "We have no test on bands as narrow as its holes', whose masses depend strongly on the functional, and whose real carriers often hop as small polarons, while in our tests the electrons' masses of 12 semiconductors were 8% off HSE06's."}, "notes": ["A carrier's mass is the harmonic mean over directions.", "The distance to the next band is the least at one k-point, among the states within 0.1 eV of the edge.", "A density-of-states mass gives the effective density of states at 300 K, and can lie under the conductivity mass where a band isn't parabolic.", "Coordinates of k are in the reciprocal axes of the conventional cell.", "The remaining notes are on the crystal's structure and ground state.", "In a wide-gap oxide of Ti, V, Nb, Ta, Mo or W, the gap in r²SCAN is typically 0 to 15% below the measured edge of absorption, by our tests."], "structure": {"cell": {"a": 9.796, "b": 5.224, "c": 13.549, "beta": 90.92}, "sites": [["Na", "4e", 0, 0.0775, 0.25], ["Ga", "4a", 0, 0, 0], ["Mo", "8f", 0.1776, 0.462, 0.6174], ["O", "8f", 0.0765, 0.1739, 0.6163], ["O", "8f", 0.1031, 0.3145, 0.036], ["O", "8f", 0.15, 0.1057, 0.4172], ["O", "8f", 0.1731, 0.4038, 0.2332]], "relaxed_in": "r²SCAN", "starting_structure": "a guess, made by putting other elements into another crystal's structure, and relaxing or resizing it with learned potentials"}, "values": {"electron_mass_mₑ": 2.6, "electron_masses_by_direction_mₑ": {"along a": 1.2, "along b": 4.8, "along c": 7.9}, "electron_density_of_states_mass_mₑ": 3.2, "effective_density_of_conduction_states_at_300_K_per_cm3": 1.4e+20, "conduction_bottom_at": "zone-boundary point k = (1, 0, 0)", "distance_to_the_next_conduction_band_eV": 0.0, "hole_mass_mₑ": 7.9, "hole_masses_by_direction_mₑ": {"along b": 6.0, "at 17° from the normal to the bc plane": 8.0, "at 17° from c": 12}, "hole_density_of_states_mass_mₑ": 7.1, "effective_density_of_valence_states_at_300_K_per_cm3": 4.7e+20, "valence_top_at": "Γ", "distance_to_the_next_valence_band_eV": 0.0}, "ground_state": {"method": "r²SCAN", "program": "dft", "energy_above_hull_meV_per_atom": 1, "magnetic_order": "none"}, "run_times": {"this_property": ["r²SCAN single point with band energies, 5 runs (24 atoms, 30 k-points): from 11 s (bands at 57 k-points) to 67 s (bands at 320 k-points) on 16 vCPUs, summing to 2.3 min.", "BoltzTraP2, band interpolation and Boltzmann transport (24 atoms, 13 bands, 458 irreducible k-points): 9 s on 4 vCPUs (AMD EPYC).", "Together these used 38 vCPU-minutes."]}}